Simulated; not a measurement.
{"property": "nucleation of a metal on a surface: a small cluster, flat against heaped", "metal": "Sb", "atoms": 5, "substrate": "bare TiN(100)", "series": ["Sb clusters on bare TiN(100), by the number of atoms", "Clusters of 5 atoms on bare TiN(100), by the metal", "Clusters of 5 Sb atoms, by the substrate"], "slab": "The slab was cut from the bulk crystal, with 4 atomic layers. The lowest 2 are held at the bulk's places. Its cell has 104 atoms. ", "method": "Plane-wave PAW DFT, with a dipole correction, a 3×3 k-mesh and 0.15 eV of Gaussian smearing, from which the energies are extrapolated to none. r²SCAN+rVV10 (cutoff 510 eV) chose the structures. RPBE (510 eV) and PBEsol (510 eV) relaxed those again wherever they give a value, with no wider search. All are on r²SCAN+rVV10's lattice. In the DFT code each final energy had a search for lower electronic states with collinear spins, which doesn't try every magnetic order. There is no spin–orbit, zero-point or thermal term, and no vibrations were calculated. The free atom is in each method's lowest state, which needn't be the real atom's.", "search": "The learned potentials PET-MAD-S v1.6.0 and PET-OMat-S v1.0.0 (with D3) and a third one relaxed 530 random, grown and altered starts, and any that split or came within 4.3 Å of its periodic image was dropped. r²SCAN+rVV10 at 450 eV on a 2×2 k-mesh shifted off Γ began to relax 21 of their low structures, and went on with 8, of which 3 had the full settings. A potential also chose some of the relaxations' steps, but every structure here ends on DFT's own forces (at most 0.06 eV/Å, or 0.08 in the other relaxed methods).", "definitions": "A cluster is heaped if an atom sits on top of others, or stands over 1.2 Å above one and clearly further from the slab, so an upright one counts. Any other is called flat, and can be tilted, puckered or even three-dimensional. Either may be a saddle. One under which a bond of the slab has parted counts apart, as reacted. Reactions, alloying and defects weren't searched for. But for their difference, the energies are of the lower of flat and heaped, and a positive binding is a gain.", "known_errors": "This method missed our own marks against measurements. In r²SCAN+rVV10, dimers' binding on metals had a median error of 47% (0.09 eV; always guessing the measured median gives 34%), too strong in 6 of 14, with the right sign in 10 of 11 changes over 0.1 eV. Lone atoms' binding, nearly all on metals, had a median error of 26% (0.53 eV; always guessing the measured median gives 15%), too strong in 21 of 26, with the right sign in 48 of 62 changes over 0.1 eV. Whether the flat cluster of six is the lower gave the observed wetting in 50 of 59 pairs, and wrongly said 'wets' in 9 and 'does not wet' in 0, while guessing that metals alone are wetted gets 50. No nitride, silica or passivated face was among these. A search of twice the effort from another seed, on 25 random pairs of this sort, ended over 0.1 eV lower for 8 of 129 structures and as much higher for 1 (by at most 1.2 eV, or 11% of that one's binding against free atoms). It found 6 forms that the first hadn't, and missed 3. With a denser mesh (and a metal one layer thicker) or a wider sheet, the binding per atom of 12 clusters of four against free atoms moved by at most 0.09 eV (2%). Heaped less flat moved by at most 0.11 eV (10% of its mean size), but for one case whose new search missed the lowest heap, by 2.0 eV.", "energies_eV": {"heaped less flat, for the whole cluster (positive if flat is lower)": {"r²SCAN+rVV10": 0.54, "RPBE": 0.54, "PBEsol": 0.42}, "binding per atom, against lone adatoms": {"r²SCAN+rVV10": 0.19, "RPBE": 0.38, "PBEsol": 0.2}, "binding of the last atom, against a lone adatom": {"r²SCAN+rVV10": -0.06, "RPBE": 0.05, "PBEsol": 0.07}, "binding per atom, against free atoms": {"r²SCAN+rVV10": 2.87, "RPBE": 2.24, "PBEsol": 3.01}, "binding against two clusters, of 3 and 2 atoms": {"r²SCAN+rVV10": 0.8, "RPBE": 0.71, "PBEsol": 0.92}}, "agreement_on_the_sign": {"heaped less flat, for the whole cluster (positive if flat is lower)": "all 3 methods agree", "binding per atom, against lone adatoms": "all 3 methods agree"}, "structures_in_r²SCAN+rVV10": {"surface_cell_ang": [[10.77, 0.0], [0.0, 10.77]], "flat": {"shape": "planar", "raised_atoms": 0, "distances_between_neighbours_ang": [2.75, 2.79, 2.79, 2.81, 2.81], "each_atom's_nearest_in_the_slab_ang": ["Ti 2.94", "Ti 3.03, N 3.24", "Ti 3.05, Ti 3.08, N 3.10, N 3.33", "Ti 3.05, Ti 3.10, N 3.11, N 3.33", "Ti 2.95"], "heights_over_the_clean_slab's_highest_atom_but_H_ang": [2.9, 2.88, 2.69, 2.7, 2.9], "largest_move_of_a_slab_atom_but_H_ang": 0.25, "bader_charge_e": -1.21, "atoms'_Hirshfeld_moments_muB": [0.0, 0.0, 0.0, 0.0, 0.0], "moment_of_the_cell_muB": 0.0, "work_function_eV": 4.49, "binding_within_the_cluster_lifted_off_and_frozen_eV": 9.36, "binding_of_that_frozen_cluster_to_the_slab_eV": 4.99, "distance_to_its_periodic_image_ang": 6.2, "atoms_from_its_middle_ang": ["Sb 2.32 -0.27 0.08", "Sb 0.49 -2.37 0.06", "Sb -1.74 1.62 -0.12", "Sb 0.96 2.18 -0.11", "Sb -2.03 -1.16 0.09"], "nearest_slab_atoms_ang": ["Ti 2.26 -0.74 -2.82", "Ti -1.85 -1.55 -2.83", "Ti 0.63 -3.22 -2.84", "Ti 1.45 3.41 -2.86", "Ti -2.68 2.58 -2.87", "Ti -0.21 0.98 -2.71", "N -2.32 0.50 -2.95", "N 1.91 1.34 -2.95", "N 0.20 -1.08 -2.90", "N -0.63 3.05 -2.91"]}, "heaped": {"shape": "three-dimensional", "raised_atoms": 1, "distances_between_neighbours_ang": [2.8, 2.8, 2.83, 2.83, 2.84], "each_atom's_nearest_in_the_slab_ang": ["Ti 2.89", "Ti 2.93", "Ti 2.93", "Ti 3.45", "N 2.21"], "heights_over_the_clean_slab's_highest_atom_but_H_ang": [2.85, 2.92, 2.91, 3.4, 2.11], "largest_move_of_a_slab_atom_but_H_ang": 0.14, "bader_charge_e": -0.9, "atoms'_Hirshfeld_moments_muB": [0.0, 0.0, 0.0, 0.0, 0.0], "moment_of_the_cell_muB": 0.0, "work_function_eV": 4.4, "binding_within_the_cluster_lifted_off_and_frozen_eV": 8.39, "binding_of_that_frozen_cluster_to_the_slab_eV": 5.42, "distance_to_its_periodic_image_ang": 4.8, "atoms_from_its_middle_ang": ["Sb -0.53 2.71 0.01", "Sb -2.20 0.43 0.08", "Sb 1.89 1.24 0.07", "Sb 0.19 -0.94 0.56", "Sb 0.65 -3.43 -0.73"], "nearest_slab_atoms_ang": ["N 0.69 -3.41 -2.94", "Ti -0.57 2.82 -2.87", "Ti 1.93 1.18 -2.86", "Ti -2.22 0.34 -2.85", "Ti -1.43 -3.81 -2.93", "Ti 0.26 -1.25 -2.88", "Ti 2.80 -2.98 -2.93", "Ti 1.11 -5.54 -2.98"]}}, "lone_adatom": {"binding_against_the_free_atom_eV": {"r²SCAN+rVV10": 2.68, "RPBE": 1.85, "PBEsol": 2.81}, "in_r²SCAN+rVV10": {"each_atom's_nearest_in_the_slab_ang": ["N 2.14"], "heights_over_the_clean_slab's_highest_atom_but_H_ang": [2.01], "largest_move_of_a_slab_atom_but_H_ang": 0.12, "bader_charge_e": -0.28, "atoms'_Hirshfeld_moments_muB": [0.0], "moment_of_the_cell_muB": 0.0, "work_function_eV": 3.33}}, "free_atom's_unpaired_electrons": {"r²SCAN+rVV10": 3.0, "RPBE": 3.0, "PBEsol": 3.0}, "clean_slab_in_r²SCAN+rVV10": {"work_function_eV": 2.77}, "other_runs": "Those of the lone adatom, the clean slab and the other references are in this pair's record of two atoms, and each smaller cluster's in its own.", "run_times": ["relaxations with a learned potential, and not DFT, 5 runs (109 atoms): 1 to 26 s each on one shared H100.", "search for a cluster's structures on the learned potential PET-MAD-S v1.6.0 (109 atoms): 688 s on 8 vCPUs (AMD EPYC).", "search for a cluster's structures on the learned potential PET-OMat-S v1.0.0 (109 atoms): 473 s on 8 vCPUs (AMD EPYC).", "r²SCAN+rVV10 points of a first look at a cluster, in the DFT code, 6 runs (109 atoms): 74 to 250 s each on 8 vCPUs (AMD EPYC, Intel Xeon).", "r²SCAN+rVV10 points of a first look at a cluster (first steps chosen on PET-MAD-S v1.6.0, corrected to them), in the DFT code, 10 runs (109 atoms): 92 to 326 s each on 8 vCPUs (AMD EPYC, Intel Xeon).", "r²SCAN+rVV10 points of a first look at a cluster (first steps chosen on PET-OMat-S v1.0.0, corrected to them), in the DFT code, 5 runs (109 atoms): 88 to 275 s each on 8 vCPUs (AMD EPYC, AMD EPYC 9755, Intel Xeon).", "r²SCAN+rVV10 points that relax a cluster (first steps chosen on PET-MAD-S v1.6.0, corrected to them), in the DFT code, 5 runs (109 atoms): 134 to 338 s each on 8 vCPUs (AMD EPYC, AMD EPYC 9755).", "r²SCAN+rVV10 points that relax a cluster (first steps chosen on PET-OMat-S v1.0.0, corrected to them), in the DFT code (109 atoms): 348 s on 8 vCPUs (Intel Xeon).", "r²SCAN+rVV10 points that relax a cluster, with the search for lower states (first steps chosen on PET-MAD-S v1.6.0, corrected to them), in the DFT code, 2 runs (109 atoms): 803 to 903 s each on 32 vCPUs (AMD EPYC 9755, Intel Xeon).", "r²SCAN+rVV10 points that relax a cluster, with the search for lower states (first steps chosen on PET-OMat-S v1.0.0, corrected to them), in the DFT code (109 atoms): 414 s on 32 vCPUs (AMD EPYC).", "RPBE points that relax a cluster, with the search for lower states (first steps chosen on PET-MAD-S v1.6.0, corrected to them), in the DFT code (109 atoms): 445 s on 32 vCPUs (AMD EPYC 9755).", "PBEsol points that relax a cluster, with the search for lower states (first steps chosen on PET-MAD-S v1.6.0, corrected to them), in the DFT code (109 atoms): 342 s on 32 vCPUs (Intel Xeon).", "r²SCAN+rVV10 single points of a cluster lifted off its slab, with the search for lower states, in the DFT code, 2 runs (5 atoms): 137 to 283 s each on 8 vCPUs (AMD EPYC, Intel Xeon).", "RPBE points that relax a cluster, with the search for lower states (first steps chosen on PET-OMat-S v1.0.0, corrected to them), in the DFT code (109 atoms): 309 s on 32 vCPUs (AMD EPYC).", "PBEsol points that relax a cluster, with the search for lower states (first steps chosen on PET-OMat-S v1.0.0, corrected to them), in the DFT code (109 atoms): 1,949 s on 32 vCPUs (Intel Xeon)."]}